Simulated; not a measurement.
{"material": "amorphous Si₅₄Al₄₆ oxide", "family": "silicate, aluminate and oxynitride glasses", "design": {"Al": 46, "Mg": 0, "Sr": 0, "La": 0, "Y": 0, "Sc": 0, "Ta": 0, "Ti": 0, "nitrogen": 0}, "nominal_atomic_percent": {"Si": 19.5, "Al": 16.61, "O": 63.9}, "method": "One small cell of this glass, which a learned potential quenched from the melt. r²SCAN in the DFT code relaxed the atoms without spin, in a cell whose volume the potential had set, and HSE06 was run on the result. A gap lies between a cell's highest filled and lowest empty levels at Γ, so tail and defect states count. The formation energy is from the elements' crystals and O₂ and N₂ molecules, with no correction. The quench is many orders of magnitude faster than any real melt's, and the glass has no hydrogen or pores, so a deposited film may be denser or lighter. This composition may crystallise or unmix when it is really melted.", "check_against_measurements": "None of these values has been checked against measurements.", "atoms_in_the_cell": {"Al": 14, "O": 53, "Si": 16}, "shows_crystalline_order": false, "formation_energy_ev_per_atom": -2.968, "r2scan_gap_ev": 4.606, "hse06_gap_ev": 5.727, "relaxation": {"converged": true, "steps": 6, "energy_change_ev": -0.062, "largest_force_left_ev_per_angstrom": 0.021}, "structure_from_the_learned_potential": {"cubic_cell_side_angstrom": 10.438, "positions_angstrom": {"Al": [[9.529, 1.905, 1.117], [9.296, 9.696, 9.326], [8.535, 3.133, 6.038], [9.227, 4.485, 0.119], [6.357, 4.662, 3.792], [10.026, 2.175, 8.467], [8.417, 5.827, 5.164], [0.088, 8.304, 3.952], [1.125, 7.487, 9.319], [7.657, 7.899, 3.503], [3.963, 3.777, 2.527], [6.685, 2.745, 8.41], [7.643, 10.259, 1.363], [4.217, 3.877, 10.157]], "O": [[8.287, 8.398, 1.88], [6.57, 9.357, 0.269], [8.882, 5.04, 8.942], [1.86, 8.937, 8.671], [3.182, 3.123, 8.977], [5.905, 3.738, 2.315], [3.154, 7.068, 2.621], [8.235, 3.341, 1.182], [2.053, 6.729, 0.113], [6.081, 3.099, 10.127], [6.963, 6.293, 3.857], [4.695, 9.554, 8.772], [6.39, 6.895, 8.324], [4.683, 4.4, 4.259], [4.666, 5.701, 6.6], [3.212, 3.454, 6.308], [2.695, 5.83, 4.947], [8.473, 6.684, 6.857], [6.461, 9.147, 3.865], [3.815, 5.047, 1.21], [7.609, 4.195, 4.926], [9.561, 4.663, 6.32], [2.576, 3.212, 3.395], [8.868, 0.428, 0.125], [0.463, 6.473, 8.051], [6.629, 1.264, 1.608], [9.173, 7.17, 4.307], [1.646, 8.149, 4.63], [8.722, 1.725, 5.093], [10.047, 8.262, 10.167], [4.464, 7.702, 0.4], [6.519, 4.265, 7.612], [4.199, 10.289, 0.789], [0.96, 2.682, 7.532], [0.658, 1.432, 4.213], [8.99, 0.815, 2.532], [0.442, 2.643, 1.931], [9.387, 6.0, 1.002], [9.626, 9.693, 4.479], [4.668, 5.271, 9.248], [2.35, 0.852, 2.317], [9.985, 2.902, 10.036], [2.914, 0.853, 7.665], [0.119, 0.387, 8.525], [4.87, 10.147, 6.104], [0.342, 7.991, 2.253], [8.213, 8.973, 8.2], [3.841, 2.55, 1.04], [5.581, 1.503, 7.905], [8.388, 2.42, 7.738], [2.093, 0.826, 10.138], [4.276, 7.979, 4.802], [6.616, 8.249, 6.165]], "Si": [[6.685, 2.787, 1.209], [1.499, 2.095, 2.997], [3.769, 4.82, 5.582], [5.554, 5.522, 7.966], [1.763, 0.071, 8.76], [4.64, 0.255, 7.614], [5.028, 9.173, 10.377], [3.357, 6.674, 1.05], [9.635, 7.579, 1.236], [9.574, 0.808, 4.097], [9.585, 5.667, 7.663], [7.396, 7.813, 7.486], [5.512, 8.933, 5.18], [2.922, 7.293, 4.22], [3.149, 1.034, 0.946], [2.547, 2.715, 7.596]]}}, "structure_relaxed_by_dft": {"cubic_cell_side_angstrom": 10.438, "positions_angstrom": {"Al": [[9.531, 1.899, 1.124], [9.298, 9.68, 9.344], [8.542, 3.128, 6.041], [9.254, 4.483, 0.13], [6.354, 4.678, 3.805], [10.025, 2.165, 8.474], [8.42, 5.821, 5.159], [0.123, 8.298, 3.961], [1.134, 7.49, 9.313], [7.702, 7.913, 3.531], [3.951, 3.781, 2.53], [6.673, 2.74, 8.409], [7.628, 10.253, 1.378], [4.188, 3.89, 10.159]], "O": [[8.307, 8.403, 1.891], [6.561, 9.351, 0.271], [8.912, 5.02, 8.947], [1.888, 8.947, 8.69], [3.166, 3.144, 8.962], [5.904, 3.746, 2.314], [3.135, 7.068, 2.619], [8.231, 3.339, 1.173], [2.037, 6.706, 0.11], [6.072, 3.118, 10.122], [6.977, 6.308, 3.895], [4.714, 9.55, 8.756], [6.382, 6.88, 8.335], [4.673, 4.413, 4.252], [4.677, 5.689, 6.592], [3.189, 3.472, 6.307], [2.686, 5.85, 4.954], [8.459, 6.676, 6.854], [6.492, 9.163, 3.877], [3.802, 5.053, 1.208], [7.612, 4.185, 4.929], [9.565, 4.663, 6.324], [2.572, 3.2, 3.395], [8.851, 0.425, 0.123], [0.454, 6.493, 8.042], [6.616, 1.27, 1.588], [9.215, 7.138, 4.301], [1.686, 8.199, 4.637], [8.737, 1.708, 5.113], [10.066, 8.26, 10.177], [4.436, 7.721, 0.395], [6.497, 4.255, 7.616], [4.205, 10.309, 0.767], [0.955, 2.667, 7.524], [0.657, 1.385, 4.191], [8.972, 0.82, 2.533], [0.435, 2.65, 1.938], [9.41, 5.998, 1.013], [9.58, 9.657, 4.445], [4.628, 5.281, 9.234], [2.335, 0.843, 2.299], [9.999, 2.889, 10.042], [2.918, 0.867, 7.655], [0.118, 0.377, 8.534], [4.869, 10.148, 6.086], [0.368, 7.992, 2.259], [8.208, 8.951, 8.228], [3.828, 2.562, 1.032], [5.566, 1.505, 7.89], [8.386, 2.417, 7.745], [2.09, 0.854, 10.127], [4.316, 7.961, 4.775], [6.61, 8.262, 6.183]], "Si": [[6.679, 2.79, 1.197], [1.494, 2.079, 2.994], [3.756, 4.829, 5.579], [5.54, 5.517, 7.973], [1.768, 0.079, 8.755], [4.642, 0.246, 7.6], [5.02, 9.178, 10.375], [3.342, 6.685, 1.051], [9.657, 7.58, 1.251], [9.567, 0.786, 4.091], [9.58, 5.67, 7.663], [7.388, 7.806, 7.494], [5.529, 8.932, 5.175], [2.933, 7.31, 4.221], [3.148, 1.043, 0.936], [2.547, 2.716, 7.589]]}}, "run_times": ["a learned potential's quench at 7 K/ps in LAMMPS, 4 melts to a run, 4 runs (399 atoms): 3,415 to 3,713 s each on 4 vCPUs (AMD EPYC).", "a learned potential's quench of 6 small cells in LAMMPS (83 atoms): 221 s on 4 vCPUs (AMD EPYC).", "r²SCAN relaxation, 6 runs (78 to 83 atoms): 29 to 49 s each on 16 vCPUs (Intel Xeon).", "r²SCAN single point, 6 runs (78 to 83 atoms): 7 to 13 s each on 16 vCPUs (Intel Xeon).", "HSE06 single point, 6 runs (78 to 83 atoms): 17 to 33 s each on 16 vCPUs (Intel Xeon)."]}